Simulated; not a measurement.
{"series": "The (110) films of RhAl (CsCl type), with H on the upper face", "what_changes": "the thickness", "about": "These values are gathered from the members' own records, and the series may have further members that aren't given here. A pair of members is compared in the methods that have both. The methods disagree on it if two put it in opposite orders, each by more than any stated margin, and it's otherwise too close to tell if one is within that margin. Signs are counted likewise. A percentage is null where the mean size is within the margin. Agreement between methods doesn't show that they're right.", "quantities": [{"quantity": "the ballistic conductance per area along [001], in 1/(fΩ m²)", "methods_and_checks": ["Plane-wave DFT in VASP, for perfect, free-standing cuts through the crystal, relaxed in r²SCAN, and scaled to each other method's lattice. The cover has one atom in each repeat of the bare film, or 8.0 per nm². It's perfectly ordered, so it changes the bands but scatters nothing. Its atoms lie 3.0 Å apart, in rows that are 4.2 Å apart and run at 0° to [001] and 90° to [1-10]. Sizes are nominal. The ballistic conductance counts the open channels at 300 K, and isn't a resistivity. It hasn't been checked against measurements."], "members": [{"member": "0.63 nm, of Al3Rh3H", "r²SCAN": 0.755, "PBEsol": 0.772, "RPBE": 0.738}, {"member": "1.05 nm, of Al5Rh5H", "r²SCAN": 0.545, "PBEsol": 0.552, "RPBE": 0.533}], "agreement": {"margin": 0.01, "all methods": {"on_each_member's_sign": {"agree": 2, "disagree": 0}, "on_each_pair's_order": {"agree": 1, "disagree": 0}}, "PBEsol against r²SCAN": {"on_each_member's_sign": {"agree": 2, "disagree": 0}, "on_each_pair's_order": {"agree": 1, "disagree": 0}, "mean_difference": 0.012, "mean_absolute_difference_as_percent_of_the_mean_size": 1.8, "mean_absolute_difference_in_changes_between_members_as_percent_of_their_mean_size": 4.8}, "RPBE against r²SCAN": {"on_each_member's_sign": {"agree": 2, "disagree": 0}, "on_each_pair's_order": {"agree": 1, "disagree": 0}, "mean_difference": -0.0145, "mean_absolute_difference_as_percent_of_the_mean_size": 2.2, "mean_absolute_difference_in_changes_between_members_as_percent_of_their_mean_size": 2.4}}}, {"quantity": "the ballistic conductance per area along [1-10], in 1/(fΩ m²)", "methods_and_checks": ["Plane-wave DFT in VASP, for perfect, free-standing cuts through the crystal, relaxed in r²SCAN, and scaled to each other method's lattice. The cover has one atom in each repeat of the bare film, or 8.0 per nm². It's perfectly ordered, so it changes the bands but scatters nothing. Its atoms lie 3.0 Å apart, in rows that are 4.2 Å apart and run at 0° to [001] and 90° to [1-10]. Sizes are nominal. The ballistic conductance counts the open channels at 300 K, and isn't a resistivity. It hasn't been checked against measurements."], "members": [{"member": "0.63 nm, of Al3Rh3H", "r²SCAN": 0.617, "PBEsol": 0.607, "RPBE": 0.59}, {"member": "1.05 nm, of Al5Rh5H", "r²SCAN": 0.389, "PBEsol": 0.384, "RPBE": 0.371}], "agreement": {"margin": 0.01, "all methods": {"on_each_member's_sign": {"agree": 2, "disagree": 0}, "on_each_pair's_order": {"agree": 1, "disagree": 0}}, "PBEsol against r²SCAN": {"on_each_member's_sign": {"agree": 2, "disagree": 0}, "on_each_pair's_order": {"agree": 1, "disagree": 0}, "mean_difference": -0.0075, "mean_absolute_difference_as_percent_of_the_mean_size": 1.5, "mean_absolute_difference_in_changes_between_members_as_percent_of_their_mean_size": 2.2}, "RPBE against r²SCAN": {"on_each_member's_sign": {"agree": 2, "disagree": 0}, "on_each_pair's_order": {"agree": 1, "disagree": 0}, "mean_difference": -0.0225, "mean_absolute_difference_as_percent_of_the_mean_size": 4.5, "mean_absolute_difference_in_changes_between_members_as_percent_of_their_mean_size": 3.9}}}, {"quantity": "the adsorption energy over half a molecule, in eV", "methods_and_checks": ["Plane-wave DFT in VASP, for perfect, free-standing cuts through the crystal, relaxed in r²SCAN, and scaled to each other method's lattice. The cover has one atom in each repeat of the bare film, or 8.0 per nm². It's perfectly ordered, so it changes the bands but scatters nothing. Its atoms lie 3.0 Å apart, in rows that are 4.2 Å apart and run at 0° to [001] and 90° to [1-10]. Sizes are nominal. The ballistic conductance counts the open channels at 300 K, and isn't a resistivity. It hasn't been checked against measurements."], "members": [{"member": "0.63 nm, of Al3Rh3H", "r²SCAN": -0.47, "PBEsol": -0.63, "RPBE": -0.26}, {"member": "1.05 nm, of Al5Rh5H", "r²SCAN": -0.47, "PBEsol": -0.61, "RPBE": -0.26}], "agreement": {"margin": 0.03, "all methods": {"on_each_member's_sign": {"agree": 2, "disagree": 0}, "on_each_pair's_order": {"agree": 0, "disagree": 0, "too_close_to_tell": 1}}, "PBEsol against r²SCAN": {"on_each_member's_sign": {"agree": 2, "disagree": 0}, "on_each_pair's_order": {"agree": 0, "disagree": 0, "too_close_to_tell": 1}, "mean_difference": -0.15, "mean_absolute_difference_as_percent_of_the_mean_size": 31.9, "mean_absolute_difference_in_changes_between_members_as_percent_of_their_mean_size": null}, "RPBE against r²SCAN": {"on_each_member's_sign": {"agree": 2, "disagree": 0}, "on_each_pair's_order": {"agree": 0, "disagree": 0, "too_close_to_tell": 1}, "mean_difference": 0.21, "mean_absolute_difference_as_percent_of_the_mean_size": 44.7, "mean_absolute_difference_in_changes_between_members_as_percent_of_their_mean_size": null}}}]}